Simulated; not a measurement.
{"series": "Solutes and the host's own atoms diffusing along the Σ11 (332)[1-10] symmetric tilt boundary of Mo (bcc)", "what_changes": "the moving element", "about": "These values are gathered from the members' own records, and the series may have further members that aren't given here. A pair of members is compared in the methods that have both. The methods disagree on it if two put it in opposite orders, each by more than any stated margin, and it's otherwise too close to tell if one is within that margin. Signs are counted likewise. A percentage is null where the mean size is within the margin. Agreement between methods doesn't show that they're right.", "quantities": [{"quantity": "activation energy in the easiest direction, in eV", "methods_and_checks": [{"for": ["H", "B", "C", "N", "O", "F", "Mg", "Al", "Si", "P", "S", "Ti", "Cu", "Zn", "Nb", "Mo's own atoms", "Ru", "Ta", "W", "Re"], "about": "r²SCAN forms and saddles in the DFT code, from a learned potential's search, with the other methods as single points on those structures, scaled to their own lattices. They're at 0 K, with one defect in a small periodic cell. Each activation energy counts from the lowest state in its own cell, so a boundary that binds the mover can have a higher one than the crystal and still carry more. H, B, C, N and O were made to travel only as interstitials. This sort missed its lab check, of activation energies in metals. Differences between guests in one metal were off by 0.41 eV, or 148% of their measured size. Differences between metals' self-diffusion were off by 0.50 eV, or 54% of their measured size. Most guests' measurements are of the triple product, which includes segregation, and were compared with the route's top over the guest in the perfect crystal. The median of three of our higher-energy boundaries stood for a polycrystal. Each was taken in its easiest direction, though a real polycrystal needs the harder ones too."}, {"for": ["Mn"], "about": "r²SCAN forms and saddles in the DFT code, from a learned potential's search, with the other methods as single points on those structures, scaled to their own lattices. They're at 0 K, with one defect in a small periodic cell. Each activation energy counts from the lowest state in its own cell, so a boundary that binds the mover can have a higher one than the crystal and still carry more. H, B, C, N and O were made to travel only as interstitials. This sort missed its lab check, of activation energies in metals. Differences between guests in one metal were off by 0.41 eV, or 148% of their measured size. Differences between metals' self-diffusion were off by 0.50 eV, or 54% of their measured size. Most guests' measurements are of the triple product, which includes segregation, and were compared with the route's top over the guest in the perfect crystal. The median of three of our higher-energy boundaries stood for a polycrystal. Each was taken in its easiest direction, though a real polycrystal needs the harder ones too."}], "members": [{"member": "H", "r²SCAN": 0.28, "PBEsol": 0.31, "RPBE": 0.24}, {"member": "B", "r²SCAN": 0.93, "PBEsol": 0.88, "RPBE": 0.83}, {"member": "C", "r²SCAN": 1.19, "PBEsol": 1.27, "RPBE": 1.18}, {"member": "N", "r²SCAN": 1.37, "PBEsol": 1.4, "RPBE": 1.29}, {"member": "O", "r²SCAN": 1.29, "PBEsol": 1.3, "RPBE": 1.19}, {"member": "F", "r²SCAN": 1.02, "PBEsol": 0.94, "RPBE": 0.86}, {"member": "Mg", "r²SCAN": 3.19, "PBEsol": 3.24, "RPBE": 3.07}, {"member": "Al", "r²SCAN": 2.93, "PBEsol": 2.76, "RPBE": 2.65}, {"member": "Si", "r²SCAN": 2.59, "PBEsol": 2.46, "RPBE": 2.29}, {"member": "P", "r²SCAN": 1.65, "PBEsol": 1.61, "RPBE": 1.49}, {"member": "S", "r²SCAN": 1.39, "PBEsol": 1.33, "RPBE": 1.24}, {"member": "Ti", "r²SCAN": 2.82, "PBEsol": 2.87, "RPBE": 2.68}, {"member": "Mn", "r²SCAN": 2.67, "PBEsol": 2.41, "RPBE": 2.28}, {"member": "Cu", "note": "For Cu as an interstitial, or on a site beside an interstitial Mo atom, at the boundary: at its highest point along [11-3] the two sides have sheared by 0.4 Å, which one defect couldn't do to a wide boundary, so that barrier may depend on the cell's width.", "r²SCAN": 2.99, "PBEsol": 2.92, "RPBE": 2.79}, {"member": "Zn", "r²SCAN": 2.96, "PBEsol": 2.83, "RPBE": 2.72}, {"member": "Nb", "r²SCAN": 3.52, "PBEsol": 3.4, "RPBE": 3.24}, {"member": "Mo's own atoms", "r²SCAN": 2.64, "PBEsol": 2.6, "RPBE": 2.48}, {"member": "Ru", "r²SCAN": 3.16, "PBEsol": 3.1, "RPBE": 2.91}, {"member": "Ta", "r²SCAN": 3.53, "PBEsol": 3.47, "RPBE": 3.3}, {"member": "W", "r²SCAN": 3.03, "PBEsol": 2.97, "RPBE": 2.82}, {"member": "Re", "r²SCAN": 3.13, "PBEsol": 3.13, "RPBE": 2.92}], "agreement": {"margin": 0.05, "PBEsol against r²SCAN": {"on_each_member's_sign": {"agree": 21, "disagree": 0}, "on_each_pair's_order": {"agree": 195, "disagree": 1, "too_close_to_tell": 14}, "mean_difference": -0.0514, "mean_absolute_difference_as_percent_of_the_mean_size": 3.3, "mean_absolute_difference_in_changes_between_members_as_percent_of_their_mean_size": 8.2}, "RPBE against r²SCAN": {"on_each_member's_sign": {"agree": 21, "disagree": 0}, "on_each_pair's_order": {"agree": 195, "disagree": 0, "too_close_to_tell": 15}, "mean_difference": -0.181, "mean_absolute_difference_as_percent_of_the_mean_size": 7.9, "mean_absolute_difference_in_changes_between_members_as_percent_of_their_mean_size": 9.5}}}, {"quantity": "segregation energy of the lowest state, in eV (negative where it's bound)", "methods_and_checks": [{"for": ["H", "B", "C", "N", "O", "F", "Mg", "Al", "Si", "P", "S", "Ti", "Cu", "Zn", "Nb", "Ru", "Ta", "W", "Re"], "about": "r²SCAN forms and saddles in the DFT code, from a learned potential's search, with the other methods as single points on those structures, scaled to their own lattices. They're at 0 K, with one defect in a small periodic cell. Each activation energy counts from the lowest state in its own cell, so a boundary that binds the mover can have a higher one than the crystal and still carry more. H, B, C, N and O were made to travel only as interstitials. This sort missed its lab check, of activation energies in metals. Differences between guests in one metal were off by 0.41 eV, or 148% of their measured size. Differences between metals' self-diffusion were off by 0.50 eV, or 54% of their measured size. Most guests' measurements are of the triple product, which includes segregation, and were compared with the route's top over the guest in the perfect crystal. The median of three of our higher-energy boundaries stood for a polycrystal. Each was taken in its easiest direction, though a real polycrystal needs the harder ones too."}, {"for": ["Mn"], "about": "r²SCAN forms and saddles in the DFT code, from a learned potential's search, with the other methods as single points on those structures, scaled to their own lattices. They're at 0 K, with one defect in a small periodic cell. Each activation energy counts from the lowest state in its own cell, so a boundary that binds the mover can have a higher one than the crystal and still carry more. H, B, C, N and O were made to travel only as interstitials. This sort missed its lab check, of activation energies in metals. Differences between guests in one metal were off by 0.41 eV, or 148% of their measured size. Differences between metals' self-diffusion were off by 0.50 eV, or 54% of their measured size. Most guests' measurements are of the triple product, which includes segregation, and were compared with the route's top over the guest in the perfect crystal. The median of three of our higher-energy boundaries stood for a polycrystal. Each was taken in its easiest direction, though a real polycrystal needs the harder ones too."}], "members": [{"member": "H", "r²SCAN": -0.82, "PBEsol": -0.85, "RPBE": -0.77}, {"member": "B", "r²SCAN": -2.37, "PBEsol": -2.34, "RPBE": -2.11}, {"member": "C", "r²SCAN": -2.14, "PBEsol": -2.15, "RPBE": -1.98}, {"member": "N", "r²SCAN": -2.26, "PBEsol": -2.27, "RPBE": -2.11}, {"member": "O", "note": "For O as an interstitial, in the perfect crystal: its path is nearly flat, and in r²SCAN, PBEsol and RPBE the point that the search took for its top lies under its lowest form, so the energies count from that point, and the barrier is the size of their difference.", "r²SCAN": -2.6, "PBEsol": -2.57, "RPBE": -2.38}, {"member": "F", "r²SCAN": -2.44, "PBEsol": -2.29, "RPBE": -2.09}, {"member": "Mg", "r²SCAN": -0.3, "PBEsol": -0.29, "RPBE": -0.3}, {"member": "Al", "r²SCAN": -0.19, "PBEsol": -0.07, "RPBE": -0.12}, {"member": "Si", "r²SCAN": -0.68, "PBEsol": -0.51, "RPBE": -0.57}, {"member": "P", "r²SCAN": -1.43, "PBEsol": -1.2, "RPBE": -1.32}, {"member": "S", "r²SCAN": -2.26, "PBEsol": -1.93, "RPBE": -1.96}, {"member": "Ti", "r²SCAN": 0.1, "PBEsol": 0.1, "RPBE": 0.09}, {"member": "Mn", "r²SCAN": -0.5, "PBEsol": -0.88, "RPBE": -0.64}, {"member": "Cu", "note": "For Cu as an interstitial, or on a site beside an interstitial Mo atom, at the boundary: at its highest point along [11-3] the two sides have sheared by 0.4 Å, which one defect couldn't do to a wide boundary, so that barrier may depend on the cell's width.", "r²SCAN": -1.1, "PBEsol": -0.96, "RPBE": -0.89}, {"member": "Zn", "r²SCAN": -0.65, "PBEsol": -0.51, "RPBE": -0.48}, {"member": "Nb", "r²SCAN": -0.22, "PBEsol": -0.19, "RPBE": -0.18}, {"member": "Ru", "r²SCAN": -1.33, "PBEsol": -1.25, "RPBE": -1.2}, {"member": "Ta", "r²SCAN": -0.11, "PBEsol": -0.12, "RPBE": -0.11}, {"member": "W", "r²SCAN": 0.01, "PBEsol": 0.01, "RPBE": 0.01}, {"member": "Re", "r²SCAN": -0.51, "PBEsol": -0.49, "RPBE": -0.48}], "agreement": {"margin": 0.05, "PBEsol against r²SCAN": {"on_each_member's_sign": {"agree": 19, "disagree": 0, "too_close_to_tell": 1}, "on_each_pair's_order": {"agree": 176, "disagree": 3, "too_close_to_tell": 11}, "mean_difference": 0.052, "mean_absolute_difference_as_percent_of_the_mean_size": 8.7, "mean_absolute_difference_in_changes_between_members_as_percent_of_their_mean_size": 13.1}, "RPBE against r²SCAN": {"on_each_member's_sign": {"agree": 19, "disagree": 0, "too_close_to_tell": 1}, "on_each_pair's_order": {"agree": 178, "disagree": 2, "too_close_to_tell": 10}, "mean_difference": 0.111, "mean_absolute_difference_as_percent_of_the_mean_size": 11.4, "mean_absolute_difference_in_changes_between_members_as_percent_of_their_mean_size": 12.9}}}, {"quantity": "activation energy in the easiest direction less the perfect crystal's, in eV", "methods_and_checks": [{"for": ["H", "B", "C", "N", "O", "F", "Mg", "Al", "Si", "P", "S", "Ti", "Cu", "Zn", "Nb", "Mo's own atoms", "Ru", "Ta", "W", "Re"], "about": "r²SCAN forms and saddles in the DFT code, from a learned potential's search, with the other methods as single points on those structures, scaled to their own lattices. They're at 0 K, with one defect in a small periodic cell. Each activation energy counts from the lowest state in its own cell, so a boundary that binds the mover can have a higher one than the crystal and still carry more. H, B, C, N and O were made to travel only as interstitials. This sort missed its lab check, of activation energies in metals. Differences between guests in one metal were off by 0.41 eV, or 148% of their measured size. Differences between metals' self-diffusion were off by 0.50 eV, or 54% of their measured size. Most guests' measurements are of the triple product, which includes segregation, and were compared with the route's top over the guest in the perfect crystal. The median of three of our higher-energy boundaries stood for a polycrystal. Each was taken in its easiest direction, though a real polycrystal needs the harder ones too."}, {"for": ["Mn"], "about": "r²SCAN forms and saddles in the DFT code, from a learned potential's search, with the other methods as single points on those structures, scaled to their own lattices. They're at 0 K, with one defect in a small periodic cell. Each activation energy counts from the lowest state in its own cell, so a boundary that binds the mover can have a higher one than the crystal and still carry more. H, B, C, N and O were made to travel only as interstitials. This sort missed its lab check, of activation energies in metals. Differences between guests in one metal were off by 0.41 eV, or 148% of their measured size. Differences between metals' self-diffusion were off by 0.50 eV, or 54% of their measured size. Most guests' measurements are of the triple product, which includes segregation, and were compared with the route's top over the guest in the perfect crystal. The median of three of our higher-energy boundaries stood for a polycrystal. Each was taken in its easiest direction, though a real polycrystal needs the harder ones too."}], "members": [{"member": "H", "r²SCAN": 0.1, "PBEsol": 0.14, "RPBE": 0.09}, {"member": "B", "r²SCAN": -0.36, "PBEsol": -0.35, "RPBE": -0.37}, {"member": "C", "r²SCAN": -0.13, "PBEsol": -0.06, "RPBE": -0.06}, {"member": "N", "r²SCAN": 0.58, "PBEsol": 0.6, "RPBE": 0.6}, {"member": "O", "note": "For O as an interstitial, in the perfect crystal: its path is nearly flat, and in r²SCAN, PBEsol and RPBE the point that the search took for its top lies under its lowest form, so the energies count from that point, and the barrier is the size of their difference.", "r²SCAN": 1.26, "PBEsol": 1.22, "RPBE": 1.08}, {"member": "F", "r²SCAN": 0.45, "PBEsol": 0.29, "RPBE": 0.15}, {"member": "Mg", "r²SCAN": -1.13, "PBEsol": -0.9, "RPBE": -0.79}, {"member": "Al", "r²SCAN": -1.52, "PBEsol": -1.51, "RPBE": -1.33}, {"member": "Si", "r²SCAN": -1.65, "PBEsol": -1.61, "RPBE": -1.5}, {"member": "P", "r²SCAN": -2.39, "PBEsol": -2.29, "RPBE": -2.12}, {"member": "S", "r²SCAN": -1.5, "PBEsol": -1.78, "RPBE": -1.51}, {"member": "Ti", "r²SCAN": -1.74, "PBEsol": -1.51, "RPBE": -1.41}, {"member": "Mn", "r²SCAN": -1.69, "PBEsol": -1.61, "RPBE": -1.54}, {"member": "Cu", "note": "For Cu as an interstitial, or on a site beside an interstitial Mo atom, at the boundary: at its highest point along [11-3] the two sides have sheared by 0.4 Å, which one defect couldn't do to a wide boundary, so that barrier may depend on the cell's width.", "r²SCAN": -1.25, "PBEsol": -1.13, "RPBE": -1.02}, {"member": "Zn", "r²SCAN": -1.39, "PBEsol": -1.35, "RPBE": -1.2}, {"member": "Nb", "r²SCAN": -0.93, "PBEsol": -0.85, "RPBE": -0.74}, {"member": "Mo's own atoms", "r²SCAN": -1.78, "PBEsol": -1.63, "RPBE": -1.47}, {"member": "Ru", "r²SCAN": -0.76, "PBEsol": -0.66, "RPBE": -0.59}, {"member": "Ta", "r²SCAN": -0.96, "PBEsol": -0.82, "RPBE": -0.72}, {"member": "W", "r²SCAN": -1.68, "PBEsol": -1.5, "RPBE": -1.39}, {"member": "Re", "r²SCAN": -1.44, "PBEsol": -1.18, "RPBE": -1.13}], "agreement": {"margin": 0.05, "PBEsol against r²SCAN": {"on_each_member's_sign": {"agree": 21, "disagree": 0}, "on_each_pair's_order": {"agree": 189, "disagree": 6, "too_close_to_tell": 15}, "mean_difference": 0.0676, "mean_absolute_difference_as_percent_of_the_mean_size": 9.6, "mean_absolute_difference_in_changes_between_members_as_percent_of_their_mean_size": 13.1}, "RPBE against r²SCAN": {"on_each_member's_sign": {"agree": 21, "disagree": 0}, "on_each_pair's_order": {"agree": 192, "disagree": 4, "too_close_to_tell": 14}, "mean_difference": 0.14, "mean_absolute_difference_as_percent_of_the_mean_size": 16.0, "mean_absolute_difference_in_changes_between_members_as_percent_of_their_mean_size": 18.1}}}, {"quantity": "activation energy of that mover's dilute flux in the easiest direction less the perfect crystal's, in eV (with the segregation energy counted)", "methods_and_checks": [{"for": ["H", "B", "C", "N", "O", "F", "Mg", "Al", "Si", "P", "S", "Ti", "Cu", "Zn", "Nb", "Ru", "Ta", "W", "Re"], "about": "r²SCAN forms and saddles in the DFT code, from a learned potential's search, with the other methods as single points on those structures, scaled to their own lattices. They're at 0 K, with one defect in a small periodic cell. Each activation energy counts from the lowest state in its own cell, so a boundary that binds the mover can have a higher one than the crystal and still carry more. H, B, C, N and O were made to travel only as interstitials. This sort missed its lab check, of activation energies in metals. Differences between guests in one metal were off by 0.41 eV, or 148% of their measured size. Differences between metals' self-diffusion were off by 0.50 eV, or 54% of their measured size. Most guests' measurements are of the triple product, which includes segregation, and were compared with the route's top over the guest in the perfect crystal. The median of three of our higher-energy boundaries stood for a polycrystal. Each was taken in its easiest direction, though a real polycrystal needs the harder ones too."}, {"for": ["Mn"], "about": "r²SCAN forms and saddles in the DFT code, from a learned potential's search, with the other methods as single points on those structures, scaled to their own lattices. They're at 0 K, with one defect in a small periodic cell. Each activation energy counts from the lowest state in its own cell, so a boundary that binds the mover can have a higher one than the crystal and still carry more. H, B, C, N and O were made to travel only as interstitials. This sort missed its lab check, of activation energies in metals. Differences between guests in one metal were off by 0.41 eV, or 148% of their measured size. Differences between metals' self-diffusion were off by 0.50 eV, or 54% of their measured size. Most guests' measurements are of the triple product, which includes segregation, and were compared with the route's top over the guest in the perfect crystal. The median of three of our higher-energy boundaries stood for a polycrystal. Each was taken in its easiest direction, though a real polycrystal needs the harder ones too."}], "members": [{"member": "H", "r²SCAN": -0.72, "PBEsol": -0.71, "RPBE": -0.68}, {"member": "B", "r²SCAN": -2.73, "PBEsol": -2.69, "RPBE": -2.49}, {"member": "C", "r²SCAN": -2.27, "PBEsol": -2.22, "RPBE": -2.04}, {"member": "N", "r²SCAN": -1.68, "PBEsol": -1.67, "RPBE": -1.51}, {"member": "O", "note": "For O as an interstitial, in the perfect crystal: its path is nearly flat, and in r²SCAN, PBEsol and RPBE the point that the search took for its top lies under its lowest form, so the energies count from that point, and the barrier is the size of their difference.", "r²SCAN": -1.34, "PBEsol": -1.34, "RPBE": -1.29}, {"member": "F", "r²SCAN": -1.99, "PBEsol": -2.0, "RPBE": -1.95}, {"member": "Mg", "r²SCAN": -1.42, "PBEsol": -1.19, "RPBE": -1.09}, {"member": "Al", "r²SCAN": -1.71, "PBEsol": -1.58, "RPBE": -1.45}, {"member": "Si", "r²SCAN": -2.33, "PBEsol": -2.12, "RPBE": -2.07}, {"member": "P", "r²SCAN": -3.82, "PBEsol": -3.49, "RPBE": -3.44}, {"member": "S", "r²SCAN": -3.76, "PBEsol": -3.72, "RPBE": -3.47}, {"member": "Ti", "r²SCAN": -1.64, "PBEsol": -1.41, "RPBE": -1.32}, {"member": "Mn", "r²SCAN": -2.19, "PBEsol": -2.49, "RPBE": -2.18}, {"member": "Cu", "note": "For Cu as an interstitial, or on a site beside an interstitial Mo atom, at the boundary: at its highest point along [11-3] the two sides have sheared by 0.4 Å, which one defect couldn't do to a wide boundary, so that barrier may depend on the cell's width.", "r²SCAN": -2.35, "PBEsol": -2.09, "RPBE": -1.91}, {"member": "Zn", "r²SCAN": -2.05, "PBEsol": -1.85, "RPBE": -1.68}, {"member": "Nb", "r²SCAN": -1.14, "PBEsol": -1.04, "RPBE": -0.92}, {"member": "Ru", "r²SCAN": -2.09, "PBEsol": -1.91, "RPBE": -1.79}, {"member": "Ta", "r²SCAN": -1.07, "PBEsol": -0.94, "RPBE": -0.82}, {"member": "W", "r²SCAN": -1.67, "PBEsol": -1.49, "RPBE": -1.38}, {"member": "Re", "r²SCAN": -1.95, "PBEsol": -1.66, "RPBE": -1.6}], "agreement": {"margin": 0.05, "PBEsol against r²SCAN": {"on_each_member's_sign": {"agree": 20, "disagree": 0}, "on_each_pair's_order": {"agree": 172, "disagree": 9, "too_close_to_tell": 9}, "mean_difference": 0.115, "mean_absolute_difference_as_percent_of_the_mean_size": 7.3, "mean_absolute_difference_in_changes_between_members_as_percent_of_their_mean_size": 18.2}, "RPBE against r²SCAN": {"on_each_member's_sign": {"agree": 20, "disagree": 0}, "on_each_pair's_order": {"agree": 171, "disagree": 7, "too_close_to_tell": 12}, "mean_difference": 0.242, "mean_absolute_difference_as_percent_of_the_mean_size": 12.1, "mean_absolute_difference_in_changes_between_members_as_percent_of_their_mean_size": 16.0}}}]}